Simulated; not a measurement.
{"material": "I222 Ag₂BaSnS₄(001) on Pmc2₁ ScAlN₂(110) [wurtzite (10-10)]", "family": "junctions of semiconductors and insulators", "design": {"substrate": "ScAlN2", "film": "Ag2BaSnS4", "fit": 1}, "method": "One abrupt interface between two stoichiometric slabs in vacuum, at 0 K, with the film strained to the substrate. Indices are on the axes of each space group's standard setting. Each crystal was relaxed beforehand in r²SCAN+rVV10 in VASP. The learned potential PET-MAD ranked its faces and endings, and with D3 chose the arrangement, and but for magnetic metals and some other magnets set the film's thinning and inner displacements and each slab's far face, which DFT holds as they are. r²SCAN+rVV10 in our DFT code (PAW, 480 eV, dipole correction) relaxed up to 6 Å on each side of the interface, and the same atoms of each slab alone, for up to three pairs of endings. The values are those of the pair with the highest work of separation less the cost of its two cuts, which is the potential's less what the bare slabs gain in DFT. Band edges are those of the unstrained bulk crystals in HSE06, plus any spin–orbit shift from r²SCAN in VASP, lined up by the atoms' potentials in each slab's middle, and followed to the interface along any field there.", "check_against_measurements": {"summary": "The valence offsets were compared with published measurements on 103 pairs, whatever face was measured, and the conduction offsets on 40, many of them derived from measured gaps. They were 0.91 and 0.93 eV off (root mean square). Half of the valence offsets were within 0.38 eV, but 19 missed by over 1 eV, and the worst by 3.9 eV. Sorted afterwards, those with a face that is said to be made neutral by a partly filled plane, or with a warning of a field, did no better than predicting no change, and those with a gap of over 6 eV were about 1.2 eV off. The work and the dipole are unchecked. About a fifth of the library was added after this comparison: most of its magnets, ordered alloys and semimetals, every crystal of over 24 atoms, and those with Pr, Nd or a noble gas.", "properties": {"valence offset": {"bar": "missed, with a mean error in a change of 0.92 eV, against a bar of 0.35 and 1.76 for predicting no change", "least_change_taken_as_resolved": "0.95 eV"}, "conduction offset": {"bar": "missed, with a mean error in a change of 0.70 eV, against a bar of 0.35 and 1.42 for predicting no change", "least_change_taken_as_resolved": "0.95 eV"}}}, "warnings": ["ScAlN₂ is a small ordered cell, which stands for a crystal whose mixed atoms are usually disordered. Its gap and band edges may differ from a random one's by a few tenths of an eV.", "Nothing tests how far the two crystals would react in time, or whether this interface could be grown. Other faces, endings or oxygen contents can give very different values."], "caution": "Some of these results are doubtful; see the notes after them.", "substrate": {"formula": "ScAlN2", "space_group": "Pmc2_1", "lattice_lengths_A": [3.322, 5.916, 4.934], "face": "(110)", "cells_in_the_ending": 1, "outer_planes_before_relaxing": "ScAlN₂, ScAlN₂ at 1.0 Å, ScAlN₂ at 3.0 Å", "on_the_relaxed_bare_face": "each element's outermost atom lies at a depth of 0.0 Å for Sc, 0.1 Å for N and 0.5 Å for Al", "hse06_gap_eV": 4.21, "r2scan_rvv10_gap_without_spin_orbit_coupling_eV": 3.37, "spin_orbit_coupling_included": false, "bare_ionisation_energy_eV": 5.17, "bare_electron_affinity_eV": 0.96}, "film": {"formula": "Ag2BaSnS4", "space_group": "I222", "lattice_lengths_A": [6.845, 7.15, 8.089], "face": "(001)", "cells_in_the_ending": 1, "outer_planes_before_relaxing": "AgS₂, BaSn at 1.5 Å, AgS₂ at 3.0 Å", "on_the_relaxed_bare_face": "each element's outermost atom lies at a depth of 0.0 Å for S, 0.0 Å for Ag, 1.2 Å for Sn and 1.5 Å for Ba", "note": "The lattice lengths are the unstrained crystal's, and the bare levels the strained film's.", "hse06_gap_eV": 1.32, "r2scan_rvv10_gap_without_spin_orbit_coupling_eV": 0.72, "spin_orbit_coupling_included": true, "bare_ionisation_energy_eV": 5.12, "bare_electron_affinity_eV": 3.8}, "fit": "2 cells of Ag₂BaSnS₄(001) on 3 of ScAlN₂(110), with [100] along [1-10], in 100.4 Å² and 264 atoms; the film is strained by +3.5% and −0.9% in the plane and −0.9% along its normal", "values": {"valence_offset_eV": 1.02, "conduction_offset_eV": -1.87, "work_of_separation_J_per_m2": 0.95, "shortest_distance_across_A": 2.13, "interface_dipole_eV": 0.97, "alignment": "straddling (type I), with the lower conduction edge in Ag₂BaSnS₄ and the higher valence edge in Ag₂BaSnS₄"}, "standard_errors": {}, "definitions": {"valence_offset_eV": "The film's valence edge less the substrate's.", "conduction_offset_eV": "The film's conduction edge less the substrate's.", "work_of_separation_J_per_m2": "The energy to part the interface into two relaxed slabs, with the film still strained.", "shortest_distance_across_A": "The shortest distance between an atom of the substrate and one of the film.", "interface_dipole_eV": "How far joining raises the film's levels against the substrate's, from where a common vacuum level puts them."}, "search": ["the learned potential PET-MAD, with D3's dispersion, relaxed 32 placings, and has a work of separation of 0.95 J/m² for this one", "ScAlN₂ ends, before relaxing and in one cell of its face, in ScAlN₂, ScAlN₂ at 1.0 Å, ScAlN₂ at 3.0 Å", "Ag₂BaSnS₄ ends, before relaxing and in one cell of its face, in AgS₂, BaSn at 1.5 Å, AgS₂ at 3.0 Å", "ScAlN₂'s indices are on its ordered cell's axes, and its (110) is the (10-10) face of its parent wurtzite", "Ag₂BaSnS₄ is chiral, and the search may have laid it in either hand"], "other_endings": [], "bonding": "shortest distance across 2.13 Å (Ag–N, the film's atom first); contacts within 1.17 times their covalent radii and 0.7 Å of both atoms' shortest: Ag–N 1.0 per nm² at 2.13 Å, Sn–N 1.0 per nm² at 2.15 Å, S–Al 1.0 per nm² at 2.51 Å, S–Sc 5.0 per nm² at 2.56–3.16 Å, Ag–Al 1.0 per nm² at 2.65 Å, Ba–N 1.0 per nm² at 2.87 Å", "structure": {"cell_A": [[0.0, 6.784, 0.0], [-14.802, 0.0, 0.0], [0.0, 0.0, 57.6]], "symbols": "N Sc Al N N Al Sc N N Sc Al N N Al Sc N N Sc Al N N Al Sc N N Sc Al N N Al Sc N N Sc Al N N Al Sc N N Sc Al N N Al Sc N N Sc Al N N Al Sc N N Sc Al N N Al Sc N N Sc Al N N Al Sc N N Sc Al N N Al Sc N N Sc Al N N Al Sc N N Sc Al N N Al Sc N N Sc Al N N Al Sc N N Sc Al N N Al Sc N N Sc Al N N Al Sc N N Sc Al N N Al Sc N N Sc Al N N Al Sc N N Sc Al N N Al Sc N N Sc Al N N Al Sc N N Sc Al N N Al Sc N N Sc Al N N Al Sc N Ag S S Ba Sn S S Ag Ag S S Ba Sn S S Ag Ag S S Ba Sn S S Ag Ag S S Ba Sn S S Ag Ag S S Ba Sn S S Ag Ag S S Ba Sn S S Ag Ag S S Ba Sn S S Ag Ag S S Ba Sn S S Ag Ag S S Ba Sn S S Ag Ag S S Ba Sn S S Ag Ag S S Ba Sn S S Ag Ag S S Ba Sn S S Ag", "substrate_atoms": 168, "positions_from_the_learned_potential_A": [[-5.37, 4.73, 7.39], [-7.35, 4.68, 7.23], [-7.2, 1.22, 7.71], [-5.46, 1.12, 7.35], [-7.93, 6.41, 8.16], [-9.83, 6.36, 8.19], [-4.94, 2.88, 8.22], [-7.7, 2.9, 8.32], [-5.26, 6.38, 10.16], [-7.41, 6.29, 10.19], [-7.3, 2.87, 10.24], [-5.43, 2.75, 10.25], [-7.9, 1.3, 11.05], [-9.79, 1.21, 11.12], [-4.94, 4.52, 11.16], [-7.71, 4.48, 11.21], [-5.24, 1.23, 13.03], [-7.4, 1.18, 13.05], [-7.31, 4.5, 13.09], [-5.43, 4.39, 13.15], [-7.9, 2.95, 13.96], [-9.78, 2.85, 14.02], [-4.94, 6.16, 14.06], [-7.71, 6.12, 14.09], [-5.24, 2.85, 15.92], [-7.4, 2.81, 15.94], [-7.31, 6.12, 15.99], [-5.43, 6.02, 16.05], [-7.9, 4.58, 16.86], [-9.78, 4.47, 16.92], [-4.94, 1.0, 16.96], [-7.71, 0.96, 16.98], [-5.24, 4.48, 18.82], [-7.4, 4.44, 18.84], [-7.31, 0.96, 18.89], [-5.43, 0.86, 18.94], [-7.9, 6.2, 19.75], [-9.78, 6.1, 19.81], [-4.94, 2.63, 19.86], [-7.71, 2.59, 19.88], [-5.26, 6.1, 21.68], [-7.42, 6.08, 21.76], [-7.32, 2.59, 21.79], [-5.44, 2.52, 21.85], [-7.91, 1.06, 22.7], [-9.79, 0.94, 22.69], [-4.95, 4.3, 22.73], [-7.71, 4.2, 22.76], [-5.21, 0.9, 24.51], [-7.39, 0.92, 24.74], [-7.36, 4.23, 24.72], [-5.46, 4.19, 24.77], [-8.03, 2.72, 25.67], [-9.77, 2.6, 25.2], [-4.75, 5.94, 25.72], [-7.83, 5.86, 25.45], [-0.44, 4.73, 7.39], [-2.42, 4.68, 7.23], [-2.27, 1.22, 7.71], [-0.53, 1.12, 7.35], [-3.0, 6.41, 8.16], [-4.9, 6.36, 8.19], [-0.01, 2.88, 8.22], [-2.77, 2.9, 8.32], [-0.33, 6.38, 10.16], [-2.48, 6.29, 10.19], [-2.37, 2.87, 10.24], [-0.5, 2.75, 10.25], [-2.96, 1.3, 11.05], [-4.86, 1.21, 11.12], [-0.01, 4.52, 11.16], [-2.78, 4.48, 11.21], [-0.31, 1.23, 13.03], [-2.47, 1.18, 13.05], [-2.38, 4.5, 13.09], [-0.5, 4.39, 13.15], [-2.96, 2.95, 13.96], [-4.84, 2.85, 14.02], [-0.0, 6.16, 14.06], [-2.77, 6.12, 14.09], [-0.31, 2.85, 15.92], [-2.47, 2.81, 15.94], [-2.38, 6.12, 15.99], [-0.5, 6.02, 16.05], [-2.96, 4.58, 16.86], [-4.84, 4.47, 16.92], [-0.0, 1.0, 16.96], [-2.77, 0.96, 16.98], [-0.31, 4.48, 18.82], [-2.47, 4.44, 18.84], [-2.38, 0.96, 18.89], [-0.5, 0.86, 18.94], [-2.96, 6.2, 19.75], [-4.84, 6.1, 19.81], [-0.0, 2.63, 19.86], [-2.77, 2.59, 19.88], [-0.3, 6.08, 21.7], [-2.46, 6.04, 21.75], [-2.37, 2.59, 21.75], [-0.48, 2.51, 21.84], [-2.97, 1.05, 22.58], [-4.84, 0.93, 22.63], [-0.04, 4.25, 22.82], [-2.77, 4.16, 22.76], [-0.3, 0.89, 24.47], [-2.47, 1.0, 24.57], [-2.39, 4.17, 24.68], [-0.5, 4.06, 24.9], [-3.03, 2.69, 25.63], [-4.77, 2.56, 25.16], [-0.33, 6.02, 25.71], [-2.71, 5.9, 25.29], [-10.3, 4.73, 7.39], [-12.29, 4.68, 7.23], [-12.13, 1.22, 7.71], [-10.4, 1.12, 7.35], [-12.87, 6.41, 8.16], [-14.77, 6.36, 8.19], [-9.88, 2.88, 8.22], [-12.64, 2.9, 8.32], [-10.19, 6.38, 10.16], [-12.35, 6.29, 10.19], [-12.24, 2.87, 10.24], [-10.37, 2.75, 10.25], [-12.83, 1.3, 11.05], [-14.72, 1.21, 11.12], [-9.88, 4.52, 11.16], [-12.64, 4.48, 11.21], [-10.18, 1.23, 13.03], [-12.34, 1.18, 13.05], [-12.24, 4.5, 13.09], [-10.36, 4.39, 13.15], [-12.83, 2.95, 13.96], [-14.71, 2.85, 14.02], [-9.87, 6.16, 14.06], [-12.64, 6.12, 14.09], [-10.18, 2.85, 15.92], [-12.34, 2.81, 15.94], [-12.24, 6.12, 15.99], [-10.36, 6.02, 16.05], [-12.83, 4.58, 16.86], [-14.71, 4.47, 16.92], [-9.87, 1.0, 16.96], [-12.64, 0.96, 16.98], [-10.18, 4.48, 18.82], [-12.34, 4.44, 18.84], [-12.24, 0.96, 18.89], [-10.36, 0.86, 18.94], [-12.83, 6.2, 19.75], [-14.71, 6.1, 19.81], [-9.87, 2.63, 19.86], [-12.64, 2.59, 19.88], [-10.18, 6.12, 21.69], [-12.36, 6.06, 21.73], [-12.26, 2.61, 21.8], [-10.38, 2.52, 21.86], [-12.82, 1.04, 22.65], [-14.7, 0.93, 22.63], [-9.86, 4.32, 22.72], [-12.7, 4.24, 22.81], [-10.24, 0.91, 24.58], [-12.38, 0.88, 24.67], [-12.33, 4.26, 24.73], [-10.45, 4.22, 24.69], [-12.82, 2.67, 25.52], [-14.65, 2.42, 25.51], [-9.78, 5.88, 25.73], [-12.86, 5.86, 25.8], [-8.85, 6.4, 50.34], [-7.42, 4.51, 50.36], [-2.88, 1.52, 50.37], [-5.15, 6.39, 48.89], [-1.45, 3.0, 49.13], [-2.87, 4.36, 47.67], [-7.44, 1.65, 47.68], [-8.85, 6.39, 47.42], [-5.15, 3.0, 46.52], [-3.73, 0.99, 46.36], [-6.57, 5.01, 46.36], [-8.85, 3.0, 45.0], [-5.15, 6.39, 45.0], [-6.56, 1.0, 43.63], [-3.74, 5.0, 43.63], [-5.15, 3.0, 43.5], [-8.85, 6.39, 42.5], [-7.44, 4.38, 42.37], [-2.86, 1.62, 42.37], [-5.15, 6.39, 41.0], [-8.85, 3.0, 41.0], [-2.86, 4.39, 39.62], [-7.44, 1.61, 39.62], [-8.85, 6.39, 39.49], [-5.15, 3.0, 38.49], [-3.73, 0.99, 38.36], [-6.56, 5.01, 38.36], [-8.85, 3.0, 36.99], [-5.15, 6.39, 36.99], [-6.56, 1.0, 35.61], [-3.74, 5.0, 35.62], [-5.15, 3.0, 35.48], [-1.45, 6.39, 34.49], [-7.44, 4.38, 34.36], [-2.86, 1.62, 34.36], [-5.15, 6.39, 32.98], [-8.85, 3.0, 32.98], [-2.75, 4.53, 31.66], [-7.58, 1.54, 31.52], [-9.02, 6.35, 31.37], [-5.12, 3.02, 30.69], [-3.64, 1.08, 30.58], [-6.59, 4.99, 30.5], [-8.3, 2.91, 28.53], [-5.0, 6.34, 29.31], [-6.03, 0.88, 27.61], [-3.59, 4.98, 28.0], [-4.41, 2.7, 27.76], [-1.45, 6.4, 50.34], [-0.02, 4.51, 50.36], [-10.29, 1.52, 50.37], [-12.55, 6.39, 48.89], [-8.85, 3.0, 49.13], [-10.27, 4.36, 47.67], [-0.04, 1.65, 47.68], [-1.45, 6.39, 47.42], [-12.55, 3.0, 46.52], [-11.13, 0.99, 46.36], [-13.97, 5.01, 46.36], [-1.45, 3.0, 45.0], [-12.55, 6.39, 45.0], [-13.96, 1.0, 43.63], [-11.14, 5.0, 43.63], [-12.55, 3.0, 43.5], [-1.45, 6.39, 42.5], [-0.03, 4.38, 42.37], [-10.26, 1.62, 42.37], [-12.55, 6.39, 41.0], [-1.45, 3.0, 41.0], [-10.26, 4.39, 39.62], [-0.04, 1.61, 39.62], [-1.45, 6.39, 39.49], [-12.55, 3.0, 38.49], [-11.14, 0.99, 38.36], [-13.96, 5.01, 38.36], [-1.45, 3.0, 36.99], [-12.55, 6.39, 36.99], [-13.96, 1.0, 35.61], [-11.14, 5.0, 35.62], [-12.55, 3.0, 35.48], [-8.85, 6.39, 34.49], [-0.03, 4.38, 34.36], [-10.26, 1.62, 34.36], [-12.55, 6.39, 32.98], [-1.45, 3.0, 32.98], [-10.37, 4.34, 31.65], [-14.71, 1.71, 31.63], [-1.15, 6.39, 31.33], [-12.42, 3.13, 30.19], [-11.26, 1.16, 29.24], [-13.82, 5.15, 29.75], [-1.32, 3.15, 29.18], [-12.59, 6.25, 27.89], [-0.05, 1.03, 27.55], [-10.45, 4.93, 28.01], [-11.77, 2.69, 27.38]], "relaxed_positions_A": [[-5.37, 4.73, 7.39], [-7.35, 4.68, 7.23], [-7.2, 1.22, 7.71], [-5.46, 1.12, 7.35], [-7.93, 6.41, 8.16], [-9.83, 6.36, 8.19], [-4.94, 2.88, 8.22], [-7.7, 2.9, 8.32], [-5.26, 6.38, 10.16], [-7.41, 6.29, 10.19], [-7.3, 2.87, 10.24], [-5.43, 2.75, 10.25], [-7.9, 1.3, 11.05], [-9.79, 1.21, 11.12], [-4.94, 4.52, 11.16], [-7.71, 4.48, 11.21], [-5.24, 1.23, 13.03], [-7.4, 1.18, 13.05], [-7.31, 4.5, 13.09], [-5.43, 4.39, 13.15], [-7.9, 2.95, 13.96], [-9.78, 2.85, 14.02], [-4.94, 6.16, 14.06], [-7.71, 6.12, 14.09], [-5.24, 2.85, 15.92], [-7.4, 2.81, 15.94], [-7.31, 6.12, 15.99], [-5.43, 6.02, 16.05], [-7.9, 4.58, 16.86], [-9.78, 4.47, 16.92], [-4.94, 1.0, 16.96], [-7.71, 0.96, 16.98], [-5.24, 4.48, 18.82], [-7.4, 4.44, 18.84], [-7.31, 0.96, 18.89], [-5.43, 0.86, 18.94], [-7.9, 6.2, 19.75], [-9.78, 6.1, 19.81], [-4.94, 2.63, 19.86], [-7.71, 2.59, 19.88], [-5.25, 6.1, 21.69], [-7.42, 6.08, 21.77], [-7.32, 2.59, 21.79], [-5.43, 2.51, 21.85], [-7.9, 1.06, 22.7], [-9.78, 0.94, 22.69], [-4.96, 4.29, 22.75], [-7.7, 4.2, 22.76], [-5.2, 0.91, 24.52], [-7.39, 0.92, 24.73], [-7.36, 4.22, 24.72], [-5.45, 4.18, 24.78], [-8.04, 2.71, 25.68], [-9.78, 2.59, 25.21], [-4.72, 5.94, 25.71], [-7.84, 5.86, 25.42], [-0.44, 4.73, 7.39], [-2.42, 4.68, 7.23], [-2.27, 1.22, 7.71], [-0.53, 1.12, 7.35], [-3.0, 6.41, 8.16], [-4.9, 6.36, 8.19], [-0.01, 2.88, 8.22], [-2.77, 2.9, 8.32], [-0.33, 6.38, 10.16], [-2.48, 6.29, 10.19], [-2.37, 2.87, 10.24], [-0.5, 2.75, 10.25], [-2.96, 1.3, 11.05], [-4.86, 1.21, 11.12], [-0.01, 4.52, 11.16], [-2.78, 4.48, 11.21], [-0.31, 1.23, 13.03], [-2.47, 1.18, 13.05], [-2.38, 4.5, 13.09], [-0.5, 4.39, 13.15], [-2.96, 2.95, 13.96], [-4.84, 2.85, 14.02], [-0.0, 6.16, 14.06], [-2.77, 6.12, 14.09], [-0.31, 2.85, 15.92], [-2.47, 2.81, 15.94], [-2.38, 6.12, 15.99], [-0.5, 6.02, 16.05], [-2.96, 4.58, 16.86], [-4.84, 4.47, 16.92], [-0.0, 1.0, 16.96], [-2.77, 0.96, 16.98], [-0.31, 4.48, 18.82], [-2.47, 4.44, 18.84], [-2.38, 0.96, 18.89], [-0.5, 0.86, 18.94], [-2.96, 6.2, 19.75], [-4.84, 6.1, 19.81], [-0.0, 2.63, 19.86], [-2.77, 2.59, 19.88], [-0.31, 6.07, 21.7], [-2.47, 6.04, 21.75], [-2.37, 2.59, 21.75], [-0.48, 2.51, 21.84], [-2.96, 1.05, 22.58], [-4.83, 0.93, 22.63], [-0.04, 4.26, 22.82], [-2.77, 4.16, 22.76], [-0.3, 0.9, 24.47], [-2.46, 1.0, 24.57], [-2.38, 4.17, 24.68], [-0.49, 4.06, 24.9], [-3.01, 2.69, 25.64], [-4.75, 2.56, 25.2], [-0.32, 6.01, 25.7], [-2.7, 5.9, 25.29], [-10.3, 4.73, 7.39], [-12.29, 4.68, 7.23], [-12.13, 1.22, 7.71], [-10.4, 1.12, 7.35], [-12.87, 6.41, 8.16], [-14.77, 6.36, 8.19], [-9.88, 2.88, 8.22], [-12.64, 2.9, 8.32], [-10.19, 6.38, 10.16], [-12.35, 6.29, 10.19], [-12.24, 2.87, 10.24], [-10.37, 2.75, 10.25], [-12.83, 1.3, 11.05], [-14.72, 1.21, 11.12], [-9.88, 4.52, 11.16], [-12.64, 4.48, 11.21], [-10.18, 1.23, 13.03], [-12.34, 1.18, 13.05], [-12.24, 4.5, 13.09], [-10.36, 4.39, 13.15], [-12.83, 2.95, 13.96], [-14.71, 2.85, 14.02], [-9.87, 6.16, 14.06], [-12.64, 6.12, 14.09], [-10.18, 2.85, 15.92], [-12.34, 2.81, 15.94], [-12.24, 6.12, 15.99], [-10.36, 6.02, 16.05], [-12.83, 4.58, 16.86], [-14.71, 4.47, 16.92], [-9.87, 1.0, 16.96], [-12.64, 0.96, 16.98], [-10.18, 4.48, 18.82], [-12.34, 4.44, 18.84], [-12.24, 0.96, 18.89], [-10.36, 0.86, 18.94], [-12.83, 6.2, 19.75], [-14.71, 6.1, 19.81], [-9.87, 2.63, 19.86], [-12.64, 2.59, 19.88], [-10.18, 6.12, 21.69], [-12.36, 6.06, 21.73], [-12.26, 2.61, 21.8], [-10.37, 2.52, 21.86], [-12.82, 1.04, 22.65], [-14.7, 0.92, 22.63], [-9.85, 4.31, 22.72], [-12.71, 4.24, 22.81], [-10.25, 0.91, 24.58], [-12.39, 0.87, 24.67], [-12.32, 4.26, 24.73], [-10.45, 4.21, 24.69], [-12.81, 2.67, 25.52], [-14.64, 2.42, 25.51], [-9.79, 5.88, 25.72], [-12.85, 5.86, 25.79], [-8.85, 6.39, 50.32], [-7.42, 4.49, 50.34], [-2.88, 1.51, 50.36], [-5.15, 6.38, 48.87], [-1.45, 2.99, 49.12], [-2.87, 4.35, 47.66], [-7.44, 1.64, 47.66], [-8.85, 6.38, 47.4], [-5.15, 2.99, 46.5], [-3.73, 0.98, 46.35], [-6.57, 5.0, 46.35], [-8.85, 2.99, 44.99], [-5.15, 6.38, 44.99], [-6.56, 0.98, 43.61], [-3.74, 4.99, 43.61], [-5.15, 2.99, 43.48], [-8.85, 6.38, 42.49], [-7.43, 4.37, 42.36], [-2.86, 1.61, 42.36], [-5.15, 6.38, 40.98], [-8.85, 2.99, 40.98], [-2.86, 4.38, 39.61], [-7.44, 1.6, 39.61], [-8.85, 6.38, 39.47], [-5.15, 2.99, 38.48], [-3.73, 0.98, 38.35], [-6.56, 5.0, 38.35], [-8.85, 2.99, 36.98], [-5.15, 6.38, 36.97], [-6.56, 0.98, 35.6], [-3.74, 4.99, 35.6], [-5.15, 2.99, 35.47], [-1.45, 6.38, 34.47], [-7.43, 4.37, 34.34], [-2.86, 1.61, 34.34], [-5.15, 6.38, 32.97], [-8.85, 2.99, 32.97], [-2.74, 4.52, 31.65], [-7.58, 1.53, 31.52], [-9.0, 6.33, 31.38], [-5.14, 3.01, 30.72], [-3.66, 1.08, 30.6], [-6.58, 4.98, 30.49], [-8.33, 2.91, 28.52], [-5.01, 6.35, 29.31], [-6.06, 0.87, 27.6], [-3.62, 4.96, 28.0], [-4.59, 2.77, 27.84], [-1.45, 6.39, 50.32], [-0.02, 4.49, 50.34], [-10.29, 1.51, 50.36], [-12.55, 6.38, 48.87], [-8.85, 2.99, 49.12], [-10.27, 4.35, 47.66], [-0.03, 1.64, 47.66], [-1.45, 6.38, 47.4], [-12.55, 2.99, 46.5], [-11.13, 0.98, 46.35], [-13.97, 5.0, 46.35], [-1.45, 2.99, 44.99], [-12.55, 6.38, 44.99], [-13.96, 0.98, 43.61], [-11.14, 4.99, 43.61], [-12.55, 2.99, 43.48], [-1.45, 6.38, 42.49], [-0.03, 4.37, 42.36], [-10.26, 1.61, 42.36], [-12.55, 6.38, 40.98], [-1.45, 2.99, 40.98], [-10.26, 4.38, 39.61], [-0.04, 1.6, 39.61], [-1.45, 6.38, 39.47], [-12.55, 2.99, 38.48], [-11.14, 0.98, 38.35], [-13.96, 5.0, 38.35], [-1.45, 2.99, 36.98], [-12.55, 6.38, 36.97], [-13.96, 0.98, 35.6], [-11.14, 4.99, 35.6], [-12.55, 2.99, 35.47], [-8.85, 6.38, 34.47], [-0.03, 4.37, 34.34], [-10.26, 1.61, 34.34], [-12.55, 6.38, 32.97], [-1.45, 2.99, 32.97], [-10.36, 4.34, 31.65], [-14.71, 1.7, 31.61], [-1.14, 6.38, 31.32], [-12.42, 3.16, 30.14], [-11.24, 1.16, 29.28], [-13.83, 5.15, 29.73], [-1.35, 3.14, 29.13], [-12.58, 6.26, 27.88], [-0.04, 1.01, 27.57], [-10.45, 4.95, 28.01], [-11.76, 2.6, 27.37]], "largest_force_eV_per_A": 0.045}, "notes_on_the_results": {"warnings": ["The crystals have begun to react or mix, and the values include that. These atoms have lost at least half of their shortest bonds to their own crystal, and are bonded to the other: 1 S of Ag₂BaSnS₄ (from Ag to Al)."]}, "run_times": ["structure search with the learned potential PET-MAD and D3 (264 atoms): 596 s on 16 vCPUs (AMD EPYC).", "r²SCAN+rVV10 potentials and edges of a bulk crystal in our DFT code, 2 runs (8 atoms): 4 to 7 s each on 16 vCPUs (AMD EPYC).", "HSE06 band edges of a bulk crystal in our DFT code, 2 runs (8 atoms): 5 to 9 s each on 16 vCPUs (AMD EPYC).", "r²SCAN+rVV10 relaxation of a slab in our DFT code, 3 runs (96 to 264 atoms): 152 to 1,274 s each on 16 vCPUs (AMD EPYC, Intel Xeon).", "r²SCAN+rVV10 single point of a slab in our DFT code, 3 runs (96 to 264 atoms): 76 to 592 s each on 16 vCPUs (AMD EPYC)."]}